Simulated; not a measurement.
{"series": "O at the grain boundaries of Mo (bcc)", "what_changes": "the boundary", "about": "These values are gathered from the members' own records, and the series may have further members that aren't given here. A pair of members is compared in the methods that have both. The methods disagree on it if two put it in opposite orders, each by more than any stated margin, and it's otherwise too close to tell if one is within that margin. Signs are counted likewise. A percentage is null where the mean size is within the margin. Agreement between methods doesn't show that they're right.", "quantities": [{"quantity": "segregation energy, in eV: the guest's lowest form at the boundary less its lowest in the bulk, so negative where it's bound", "methods_and_checks": ["r²SCAN relaxations, from a learned potential's search, with the other methods as single points on those structures, scaled to their own lattices. They're at 0 K, with one guest in a small periodic cell. In our tests on 14 cases in metals, twice the area moved the lowest segregation energy by 0.04 eV on average (6% of the mean size, and at most 0.20 eV), and the change in the work of separation by 0.05 eV on average (5% of the mean size, and at most 0.39 eV). Harder searches on other potentials found a form over 0.05 eV lower, in the bulk or at the boundary, in none of 40 random cases, and on the faces in 1 of 40. This sort missed its lab check, of segregation energies in metals. Differences between guests' enthalpies in one metal were off by 0.43 eV, or 139% of their measured size. The median of three of our higher-energy boundaries stood for a polycrystal. Ours is the lowest site's energy at 0 K, while a measurement is made hot, and averages over many sites."], "members": [{"member": "Σ3 (112)[1-10] symmetric tilt boundary", "r²SCAN": -1.6, "PBEsol": -1.52, "RPBE": -1.38}, {"member": "Σ3 (110) twist boundary", "r²SCAN": -1.5, "PBEsol": -1.41, "RPBE": -1.27}, {"member": "Σ5 (310)[001] symmetric tilt boundary", "r²SCAN": -2.18, "PBEsol": -2.15, "RPBE": -1.96}, {"member": "Σ13 (431)[-111] symmetric tilt boundary", "r²SCAN": -2.27, "PBEsol": -2.21, "RPBE": -2.06}, {"member": "Σ11 (332)[1-10] symmetric tilt boundary", "r²SCAN": -2.6, "PBEsol": -2.56, "RPBE": -2.38}, {"member": "Σ13 (510)[001] symmetric tilt boundary", "r²SCAN": -2.62, "PBEsol": -2.52, "RPBE": -2.42}, {"member": "Σ7 (321)[-111] symmetric tilt boundary", "r²SCAN": -2.42, "PBEsol": -2.36, "RPBE": -2.23}, {"member": "Σ3 (111)[1-10] symmetric tilt boundary", "r²SCAN": -2.67, "PBEsol": -2.56, "RPBE": -2.37}, {"member": "Σ11 (113)[1-10] symmetric tilt boundary", "r²SCAN": -2.5, "PBEsol": -2.4, "RPBE": -2.26}, {"member": "Σ17 (530)[001] symmetric tilt boundary", "r²SCAN": -2.3, "PBEsol": -2.23, "RPBE": -2.09}, {"member": "Σ9 (114)[1-10] symmetric tilt boundary", "r²SCAN": -2.42, "PBEsol": -2.35, "RPBE": -2.2}, {"member": "Σ19 (116)[1-10] symmetric tilt boundary", "r²SCAN": -2.74, "PBEsol": -2.64, "RPBE": -2.53}, {"member": "Σ5 (210)[001] symmetric tilt boundary", "r²SCAN": -2.64, "PBEsol": -2.55, "RPBE": -2.42}, {"member": "Σ9 (221)[1-10] symmetric tilt boundary", "r²SCAN": -2.85, "PBEsol": -2.8, "RPBE": -2.6}, {"member": "Σ5 (001) twist boundary", "r²SCAN": -2.71, "PBEsol": -2.57, "RPBE": -2.39}], "agreement": {"margin": 0.05, "all methods": {"on_each_member's_sign": {"agree": 15, "disagree": 0}, "on_each_pair's_order": {"agree": 90, "disagree": 0, "too_close_to_tell": 15}}, "PBEsol against r²SCAN": {"on_each_member's_sign": {"agree": 15, "disagree": 0}, "on_each_pair's_order": {"agree": 90, "disagree": 0, "too_close_to_tell": 15}, "mean_difference": 0.0793, "mean_absolute_difference_as_percent_of_the_mean_size": 3.3, "mean_absolute_difference_in_changes_between_members_as_percent_of_their_mean_size": 8.0}, "RPBE against r²SCAN": {"on_each_member's_sign": {"agree": 15, "disagree": 0}, "on_each_pair's_order": {"agree": 91, "disagree": 0, "too_close_to_tell": 14}, "mean_difference": 0.231, "mean_absolute_difference_as_percent_of_the_mean_size": 9.6, "mean_absolute_difference_in_changes_between_members_as_percent_of_their_mean_size": 8.5}}}, {"quantity": "change in the ideal work of separation, in eV for each guest, when the boundary is parted into two free faces, with the guest in its lowest form on or just under either face", "methods_and_checks": ["r²SCAN relaxations, from a learned potential's search, with the other methods as single points on those structures, scaled to their own lattices. They're at 0 K, with one guest in a small periodic cell. In our tests on 14 cases in metals, twice the area moved the lowest segregation energy by 0.04 eV on average (6% of the mean size, and at most 0.20 eV), and the change in the work of separation by 0.05 eV on average (5% of the mean size, and at most 0.39 eV). Harder searches on other potentials found a form over 0.05 eV lower, in the bulk or at the boundary, in none of 40 random cases, and on the faces in 1 of 40. This sort passed its lab check, of the sign of a guest's effect on cohesion in metals. Most of those measurements are loose, and the size of the change is unchecked."], "members": [{"member": "Σ3 (112)[1-10] symmetric tilt boundary", "r²SCAN": -2.51, "PBEsol": -2.49, "RPBE": -2.79}, {"member": "Σ3 (110) twist boundary", "r²SCAN": -2.61, "PBEsol": -2.63, "RPBE": -2.76}, {"member": "Σ5 (310)[001] symmetric tilt boundary", "r²SCAN": -2.14, "PBEsol": -2.08, "RPBE": -2.31}, {"member": "Σ13 (431)[-111] symmetric tilt boundary", "r²SCAN": -1.93, "PBEsol": -1.91, "RPBE": -2.07}, {"member": "Σ11 (332)[1-10] symmetric tilt boundary", "r²SCAN": -1.21, "PBEsol": -1.2, "RPBE": -1.34}, {"member": "Σ13 (510)[001] symmetric tilt boundary", "r²SCAN": -1.61, "PBEsol": -1.6, "RPBE": -1.75}, {"member": "Σ7 (321)[-111] symmetric tilt boundary", "r²SCAN": -1.76, "PBEsol": -1.69, "RPBE": -1.98}, {"member": "Σ3 (111)[1-10] symmetric tilt boundary", "r²SCAN": -0.85, "PBEsol": -0.95, "RPBE": -1.09}, {"member": "Σ11 (113)[1-10] symmetric tilt boundary", "r²SCAN": -1.66, "PBEsol": -1.64, "RPBE": -1.93}, {"member": "Σ17 (530)[001] symmetric tilt boundary", "r²SCAN": -2.32, "PBEsol": -2.23, "RPBE": -2.44}, {"member": "Σ9 (114)[1-10] symmetric tilt boundary", "r²SCAN": -1.75, "PBEsol": -1.69, "RPBE": -1.81}, {"member": "Σ19 (116)[1-10] symmetric tilt boundary", "r²SCAN": -1.51, "PBEsol": -1.45, "RPBE": -1.52}, {"member": "Σ5 (210)[001] symmetric tilt boundary", "r²SCAN": -2.23, "PBEsol": -2.18, "RPBE": -2.32}, {"member": "Σ9 (221)[1-10] symmetric tilt boundary", "r²SCAN": -1.13, "PBEsol": -1.13, "RPBE": -1.34}, {"member": "Σ5 (001) twist boundary", "note": "The host's moves on the faces count from a stored cell, which moves by up to 0.5 Å with no guest.", "r²SCAN": -1.19, "PBEsol": -1.22, "RPBE": -1.4}], "agreement": {"margin": 0.05, "all methods": {"on_each_member's_sign": {"agree": 15, "disagree": 0}, "on_each_pair's_order": {"agree": 96, "disagree": 1, "too_close_to_tell": 8}}, "PBEsol against r²SCAN": {"on_each_member's_sign": {"agree": 15, "disagree": 0}, "on_each_pair's_order": {"agree": 99, "disagree": 0, "too_close_to_tell": 6}, "mean_difference": 0.0213, "mean_absolute_difference_as_percent_of_the_mean_size": 2.3, "mean_absolute_difference_in_changes_between_members_as_percent_of_their_mean_size": 8.5}, "RPBE against r²SCAN": {"on_each_member's_sign": {"agree": 15, "disagree": 0}, "on_each_pair's_order": {"agree": 97, "disagree": 1, "too_close_to_tell": 7}, "mean_difference": -0.163, "mean_absolute_difference_as_percent_of_the_mean_size": 9.2, "mean_absolute_difference_in_changes_between_members_as_percent_of_their_mean_size": 14.3}}}]}